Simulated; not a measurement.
{"material": "P6/mmm YSi₂(10-10) on F-43m GaP(110)", "family": "metals on semiconductors and insulators", "design": {"substrate": "GaP", "film": "YSi2 P6/mmm", "fit": 1}, "method": "One abrupt interface between two stoichiometric slabs in vacuum, at 0 K, with the film strained to the substrate. Each crystal was relaxed beforehand in r²SCAN+rVV10 in VASP. The learned potential PET-MAD ranked its faces and endings, and with D3 chose the arrangement, and but for a ferromagnet set the film's thinning and inner displacements and each slab's far face, which DFT holds as they are. r²SCAN+rVV10 in our DFT code (PAW, 480 eV, dipole correction) relaxed up to 6 Å on each side of the interface, and the same atoms of each slab alone, for up to three pairs of endings. The values are those of the pair with the highest work of separation less what its two cuts cost in the potential. Band edges are those of the unstrained bulk crystals in HSE06, plus any spin–orbit shift from r²SCAN in VASP, lined up by the atoms' potentials in each slab's middle, and followed to the interface along any field there.", "check_against_measurements": {"summary": "The barriers were compared with published measurements on 249 pairs, whatever face was measured and with a pair's two barriers related by its measured gap, and were 0.45 eV off for electrons and 0.53 for holes (root mean square), with the largest misses on wide gaps. Their differences between two substrates under one metal beat predicting none, though for electrons only narrowly without the gaps of over 5 eV, but those between two metals on one substrate didn't: they were 0.44 eV off against 0.38, though 70% of those measured at 0.2 eV or more had the right sign. The works were compared with those of 62 pairs, mostly from liquid drops on ceramics or glass and then raised by 28% (the median by which the solid metals' calculated surface energies exceed their liquids' measured surface tensions), and were 0.76 J/m² too high on average, most of all on nitrides, SiC and diamond, and their differences were worse than predicting none (1.04 against 0.54 J/m²). The dipole is unchecked. Where two metals' barriers were calculated to differ by 0.65 eV or more, the measured difference was typically a third of that, so a ranking of metals is the calculation's, and may not hold in real contacts. The 25 electron barriers that were calculated at 0.6 eV or less, with 1.5 eV or more for holes, were 0.5 eV too low on average. About a fifth of the library was added after this comparison: most of its magnets, ordered alloys and semimetals, every crystal of over 24 atoms, and those with Pr, Nd or a noble gas. Eleven electron barriers with those metals, seven of them Cr's, were then 0.77 eV off, or 0.43 without Cr on BN, which was 2.2 eV too low. Three more were stopped unfinished.", "properties": {"electron barrier": {"bar": "missed, with an error in a change of substrate of 0.63 eV, against a bar of 0.40 and 1.31 for predicting no change", "least_change_taken_as_resolved": "0.65 eV"}, "hole barrier": {"bar": "missed, with an error in a change of substrate of 0.80 eV, against a bar of 0.40 and 1.71 for predicting no change", "least_change_taken_as_resolved": "0.8 eV"}}, "failed": {"a barrier's change between two metals on one substrate": "an error of 0.44 eV, against a bar of 0.40 and 0.38 for predicting no change", "work of separation": "an error in a change of 1.04 J/m², against a bar of 0.45 and 0.54 for predicting no change"}}, "known_limit": "Against measurements of liquid metals on crystals with a gap, this method's works of separation did worse than predicting no change. They are those of ideal, clean faces, and can be many times the measured ones, above all on diamond, SiC and nitrides. Our DFT code often warns that a k-mesh, which is shifted off Γ, lacks the crystal's symmetry. For 107 bulk crystals with that warning, the HSE06 gaps were within 0.1 eV of VASP's. Its effect on the slabs is untested.", "warnings": ["Nothing tests whether the two crystals would react, or whether this interface could be grown. Other faces, endings or oxygen contents can give very different values."], "substrate": {"formula": "GaP", "space_group": "F-43m", "lattice_lengths_A": [5.434, 5.434, 5.434], "face": "(110)", "cells_in_the_ending": 1, "outer_planes_before_relaxing": "GaP, GaP at 1.9 Å", "hse06_gap_eV": 2.21, "spin_orbit_coupling_included": true, "bare_ionisation_energy_eV": 5.75, "bare_electron_affinity_eV": 3.53}, "film": {"formula": "YSi2", "space_group": "P6/mmm", "lattice_lengths_A": [4.067, 4.067, 3.975], "face": "(10-10)", "cells_in_the_ending": 1, "outer_planes_before_relaxing": "Si, Y at 1.2 Å, Si at 2.3 Å", "bare_work_function_eV": 4.51}, "fit": "4 cells of YSi₂(10-10) on 3 of GaP(110), with [0001] along [1-10], in 62.6 Å² and 108 atoms; the film is strained by +0.2% and −3.3% in the plane and +1.2% along its normal", "values": {"electron_barrier_eV": 1.14, "hole_barrier_eV": 1.08, "work_of_separation_J_per_m2": 0.83, "shortest_distance_across_A": 2.31, "interface_dipole_eV": -0.16}, "standard_errors": {}, "definitions": {"electron_barrier_eV": "The substrate's conduction edge less the Fermi level.", "hole_barrier_eV": "The Fermi level less the substrate's valence edge.", "work_of_separation_J_per_m2": "The energy to part the interface into two relaxed slabs, with the film still strained.", "shortest_distance_across_A": "The shortest distance between an atom of the substrate and one of the film.", "interface_dipole_eV": "How far joining raises the film's levels against the substrate's, from where a common vacuum level puts them."}, "search": ["the learned potential PET-MAD, with D3's dispersion, relaxed 32 placings, and has a work of separation of 0.84 J/m² for this one", "GaP ends, before relaxing and in one cell of its face, in GaP, GaP at 1.9 Å", "YSi₂ ends, before relaxing and in one cell of its face, in Si, Y at 1.2 Å, Si at 2.3 Å"], "other_endings": [], "bonding": "shortest distance across 2.31 Å (Si–P, the film's atom first); contacts within 1.17 times their covalent radii and 0.7 Å of both atoms' shortest: Si–P 3.2 per nm² at 2.31–2.35 Å, Si–Ga 4.8 per nm² at 2.45–2.62 Å, Y–P 1.6 per nm² at 3.02 Å, Y–Ga 1.6 per nm² at 3.17 Å", "structure": {"cell_A": [[3.843, 0.0, 0.0], [0.0, 16.303, 0.0], [0.0, 0.0, 46.08]], "symbols": "Ga P Ga P Ga P Ga P Ga P Ga P Ga P Ga P Ga P Ga P Ga P Ga P Ga P Ga P Ga P Ga P Ga P Ga P Ga P Ga P Ga P Ga P Ga P Ga P Ga P Ga P Ga P Ga P Ga P Ga P Si Y Si Si Y Si Si Y Si Si Y Si Si Y Si Si Y Si Si Y Si Si Y Si Si Y Si Si Y Si Si Y Si Si Y Si Si Y Si Si Y Si Si Y Si Si Y Si", "substrate_atoms": 60, "positions_from_the_learned_potential_A": [[1.92, 2.34, 7.52], [3.84, 1.2, 6.92], [3.84, 0.0, 8.97], [1.92, 4.08, 9.06], [1.92, 2.7, 10.99], [3.84, 1.34, 10.95], [0.0, 0.0, 12.89], [1.92, 4.08, 12.89], [1.92, 2.72, 14.81], [0.0, 1.36, 14.81], [0.0, 0.0, 16.73], [1.92, 4.08, 16.73], [1.92, 2.72, 18.65], [0.0, 1.36, 18.65], [0.0, 16.28, 20.54], [1.92, 4.11, 20.53], [1.93, 2.75, 22.41], [0.02, 1.45, 22.38], [0.0, 0.37, 24.43], [2.01, 3.92, 24.48], [1.92, 7.77, 7.52], [3.84, 6.64, 6.92], [3.84, 5.44, 8.97], [1.92, 9.51, 9.06], [1.92, 8.14, 10.99], [3.84, 6.77, 10.95], [0.0, 5.43, 12.89], [1.92, 9.51, 12.89], [1.92, 8.15, 14.81], [0.0, 6.79, 14.81], [0.0, 5.43, 16.73], [1.92, 9.51, 16.73], [1.92, 8.15, 18.65], [0.0, 6.79, 18.65], [0.0, 5.42, 20.52], [1.93, 9.51, 20.59], [1.89, 8.06, 22.46], [3.83, 6.71, 22.46], [3.82, 5.42, 24.41], [1.8, 9.28, 24.41], [1.92, 13.21, 7.52], [3.84, 12.07, 6.92], [3.84, 10.87, 8.97], [1.92, 14.95, 9.06], [1.92, 13.57, 10.99], [3.84, 12.2, 10.95], [0.0, 10.87, 12.89], [1.92, 14.94, 12.89], [1.92, 13.59, 14.81], [0.0, 12.23, 14.81], [0.0, 10.87, 16.73], [1.92, 14.94, 16.73], [1.92, 13.59, 18.65], [0.0, 12.23, 18.65], [0.01, 10.89, 20.59], [1.92, 14.93, 20.61], [1.93, 13.61, 22.57], [3.84, 12.25, 22.56], [3.76, 10.6, 24.22], [1.97, 15.2, 24.4], [3.04, 8.79, 39.16], [1.12, 10.83, 38.07], [3.04, 12.87, 36.87], [3.04, 10.83, 35.66], [1.11, 12.87, 34.45], [3.04, 10.83, 33.33], [3.04, 8.79, 32.14], [1.12, 10.8, 31.02], [3.01, 12.9, 29.85], [3.08, 10.82, 28.67], [1.07, 12.94, 27.65], [2.92, 11.16, 26.44], [3.04, 4.72, 39.16], [1.12, 6.76, 38.07], [3.04, 8.79, 36.87], [3.04, 6.75, 35.66], [1.11, 8.79, 34.45], [3.04, 6.76, 33.33], [3.04, 4.72, 32.14], [1.13, 6.71, 30.97], [3.09, 8.73, 29.76], [3.1, 6.67, 28.56], [1.22, 8.86, 27.27], [3.11, 6.87, 26.27], [3.04, 0.64, 39.16], [1.12, 2.68, 38.07], [3.04, 4.72, 36.87], [3.04, 2.68, 35.66], [1.11, 4.72, 34.45], [3.04, 2.68, 33.33], [3.04, 0.64, 32.14], [1.11, 2.69, 30.95], [3.05, 4.62, 29.73], [3.0, 2.69, 28.27], [1.15, 4.72, 27.33], [2.89, 2.33, 25.94], [3.04, 12.87, 39.16], [1.12, 14.91, 38.07], [3.04, 0.64, 36.87], [3.04, 14.9, 35.66], [1.11, 0.64, 34.45], [3.04, 14.91, 33.33], [3.04, 12.87, 32.14], [1.09, 14.96, 31.03], [2.99, 0.77, 29.76], [2.93, 14.97, 28.67], [1.03, 0.58, 27.45], [3.09, 14.77, 26.35]], "relaxed_positions_A": [[1.92, 2.34, 7.52], [3.84, 1.2, 6.92], [3.84, 0.0, 8.97], [1.92, 4.08, 9.06], [1.92, 2.7, 10.99], [3.84, 1.34, 10.95], [0.0, 0.0, 12.89], [1.92, 4.08, 12.89], [1.92, 2.72, 14.81], [0.0, 1.36, 14.81], [0.0, 0.0, 16.73], [1.92, 4.08, 16.73], [1.92, 2.72, 18.65], [0.0, 1.36, 18.65], [-0.0, 16.28, 20.55], [1.92, 4.11, 20.52], [1.93, 2.76, 22.4], [0.03, 1.44, 22.39], [0.06, 0.37, 24.46], [1.95, 3.97, 24.44], [1.92, 7.77, 7.52], [3.84, 6.64, 6.92], [3.84, 5.44, 8.97], [1.92, 9.51, 9.06], [1.92, 8.14, 10.99], [3.84, 6.77, 10.95], [0.0, 5.43, 12.89], [1.92, 9.51, 12.89], [1.92, 8.15, 14.81], [0.0, 6.79, 14.81], [0.0, 5.43, 16.73], [1.92, 9.51, 16.73], [1.92, 8.15, 18.65], [0.0, 6.79, 18.65], [-0.0, 5.43, 20.55], [1.92, 9.51, 20.6], [1.87, 8.09, 22.49], [3.81, 6.73, 22.48], [3.78, 5.43, 24.44], [1.81, 9.3, 24.46], [1.92, 13.21, 7.52], [3.84, 12.07, 6.92], [3.84, 10.87, 8.97], [1.92, 14.95, 9.06], [1.92, 13.57, 10.99], [3.84, 12.2, 10.95], [0.0, 10.87, 12.89], [1.92, 14.94, 12.89], [1.92, 13.59, 14.81], [0.0, 12.23, 14.81], [0.0, 10.87, 16.73], [1.92, 14.94, 16.73], [1.92, 13.59, 18.65], [0.0, 12.23, 18.65], [-0.0, 10.89, 20.61], [1.91, 14.92, 20.61], [1.91, 13.62, 22.6], [3.82, 12.26, 22.57], [3.77, 10.61, 24.25], [2.01, 15.21, 24.41], [3.05, 8.8, 39.14], [1.13, 10.84, 38.06], [3.05, 12.87, 36.86], [3.05, 10.83, 35.65], [1.12, 12.87, 34.44], [3.05, 10.84, 33.32], [3.05, 8.8, 32.12], [1.15, 10.8, 31.03], [3.03, 12.91, 29.85], [3.1, 10.8, 28.74], [1.08, 12.9, 27.7], [2.92, 11.09, 26.49], [3.05, 4.72, 39.14], [1.13, 6.76, 38.06], [3.05, 8.8, 36.86], [3.05, 6.76, 35.65], [1.12, 8.8, 34.44], [3.05, 6.76, 33.32], [3.05, 4.72, 32.12], [1.16, 6.67, 30.99], [3.08, 8.67, 29.75], [3.15, 6.58, 28.61], [1.21, 8.86, 27.39], [3.12, 6.88, 26.33], [3.05, 0.65, 39.14], [1.13, 2.69, 38.06], [3.05, 4.72, 36.86], [3.05, 2.68, 35.65], [1.12, 4.72, 34.44], [3.05, 2.69, 33.32], [3.05, 0.65, 32.12], [1.13, 2.68, 30.97], [3.07, 4.49, 29.68], [3.05, 2.64, 28.14], [1.18, 4.68, 27.34], [2.74, 2.26, 25.85], [3.05, 12.87, 39.14], [1.13, 14.91, 38.06], [3.05, 0.65, 36.86], [3.05, 14.91, 35.65], [1.12, 0.65, 34.44], [3.05, 14.91, 33.32], [3.05, 12.88, 32.12], [1.11, 14.98, 31.05], [3.03, 0.8, 29.75], [2.94, 14.98, 28.71], [1.05, 0.5, 27.47], [3.13, 14.73, 26.38]], "largest_force_eV_per_A": 0.045}, "run_times": ["structure search with the learned potential PET-MAD and D3 (108 atoms): 159 s on 16 vCPUs (AMD EPYC).", "r²SCAN+rVV10 potentials and edges of a bulk crystal in our DFT code (2 atoms): 3 s on 16 vCPUs (AMD EPYC).", "HSE06 band edges of a bulk crystal in our DFT code (2 atoms): 8 s on 16 vCPUs (Intel Xeon).", "r²SCAN+rVV10 relaxation of a slab in our DFT code, 3 runs (48 to 108 atoms): 36 to 218 s each on 16 vCPUs (AMD EPYC, Intel Xeon).", "r²SCAN+rVV10 single point of a slab in our DFT code, 3 runs (48 to 108 atoms): 18 to 130 s each on 16 vCPUs (AMD EPYC, Intel Xeon)."]}